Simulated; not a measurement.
{"title": "Ordered monolayers of R–SH (R = dodecyl) on bare Pd(111)", "method": "Plane-wave PAW DFT in VASP 6.6.1, at 0 K with no vibrations. rev-vdW-DF2 relaxed the structures, and r²SCAN+rVV10, optB88-vdW and BEEF-vdW are single points on those. The three vdW-DFs use VASP's recommended PAW datasets at 500 eV, and r²SCAN+rVV10 harder ones at 600 eV. The single points have real-space projectors, a dipole correction and on a metal a finer mesh of k-points than the relaxations. Smearing is Gaussian, of 0.15 eV on a metal and otherwise 0.03, and energies are extrapolated to none. At each density, rigid molecules with extended chains were packed from random starts, the learned potential PET-MAD-S with D3 relaxed and varied the best of those, and DFT relaxed the lowest few. The free molecule is the lowest of up to four conformers, with its chain extended.", "known_errors": "This kind of calculation missed our marks against measured monolayers, each of which was compared at its measured density, or else at the one with the lowest energy per molecule. For 33 layers the change of work function was off by 0.5 to 0.6 eV (69 to 87%, by the functional), mostly too negative, which is about as poor as guessing one value. Only 8 of those were measured from a clean face, and there rev-vdW-DF2 was off by 0.4 eV (56%). The tilts of 22 were off by 23° (109%), mostly too large. The thicknesses of 13 were off by 18%, and the densities of 18 by 19%, both mostly too small. The energies are unchecked. A second, harder search of 55 random layers found a packing over 0.1 eV lower for 3 of them, by up to 0.3 eV (16%). It moved their changes of work function, which depend strongly on the packing, by about 0.14 eV (12%) on average, and by up to 1.6 eV. Finer k-points moved 16 layers' energies by at most 0.02 eV (0.3% on average). The layer is a perfect crystal with at most three molecules in its cell, on a flat face. So small a cell can space the heads unevenly, which overstates a layer's crowding. A real layer has disordered chains, domains and pinholes, and may rebuild the face, as thiolates do on Cu, Ag and Au by binding adatoms. The search started from the stated form of the head, with acidic protons free to move, so another form may be lower. No barrier to forming the layer, or to its falling apart, was calculated. The energies leave out the entropy that a gas loses on binding, and any solvent, so they don't by themselves say which density forms. ", "face": {"name": "bare Pd(111)", "made": "The slab was cut from the bulk crystal, with 4 atomic layers. The lowest 2 are held at the bulk's places. It keeps the lattice constants of r²SCAN+rVV10, and was relaxed again in each layer's own cell.", "caveat": "r²SCAN+rVV10 makes this slab magnetic, which is probably an artefact of the functional, and an adsorbate that quenches its moments pays for that. The values here are with no spin."}, "molecule": {"formula": "C₁₂H₂₆S", "smiles": "SCCCCCCCCCCCC", "R": "dodecyl"}, "equation": "R–SH → RS* + ½ H₂", "notation": "* marks what is on the face, and a negative energy is downhill from the clean face and the gas. A tilt is from the face's normal, and the thickness runs from the clean face's highest atom to each molecule's highest, both other than H, and is averaged over the cell's molecules. The change of work function is that of the vacuum level over the face, against that under the slab.", "layers": [{"molecules_per_nm²": 5.09, "area_per_molecule_Å²": 19.7, "molecules_in_the_cell": 1, "k_points": "10×10", "energy_of_the_equation_per_molecule_eV": {"rev-vdW-DF2": -2.34, "r²SCAN+rVV10": -2.48, "optB88-vdW": -2.66, "BEEF-vdW": -1.55}, "energy_per_area_in_rev-vdW-DF2_eV_per_nm²": -11.9, "change_of_work_function_eV": {"rev-vdW-DF2": -1.95, "r²SCAN+rVV10": -1.85, "optB88-vdW": -1.92, "BEEF-vdW": -1.75}, "work_function_of_the_clean_slab_eV": {"rev-vdW-DF2": 5.6, "r²SCAN+rVV10": 5.34, "optB88-vdW": 5.59, "BEEF-vdW": 5.48}, "tilt_of_each_tail_degrees": [29], "thickness_Å": 15.2, "gauche_bonds_within_the_cell's_tails": 0, "each_molecule's_bonds_to_the_face_Å": ["S–Pd 2.29, S–Pd 2.29, S–Pd 2.63"], "packings_relaxed_with_the_potential": 51, "DFT's_other_packings_above_it_eV_per_molecule": [0.04, 0.13]}, {"molecules_per_nm²": 4.36, "area_per_molecule_Å²": 22.9, "molecules_in_the_cell": 2, "k_points": "4×9", "energy_of_the_equation_per_molecule_eV": {"rev-vdW-DF2": -2.55, "r²SCAN+rVV10": -2.72, "optB88-vdW": -2.88, "BEEF-vdW": -1.83}, "energy_per_area_in_rev-vdW-DF2_eV_per_nm²": -11.1, "change_of_work_function_eV": {"rev-vdW-DF2": -1.68, "r²SCAN+rVV10": -1.6, "optB88-vdW": -1.66, "BEEF-vdW": -1.48}, "work_function_of_the_clean_slab_eV": {"rev-vdW-DF2": 5.56, "r²SCAN+rVV10": 5.34, "optB88-vdW": 5.58, "BEEF-vdW": 5.47}, "tilt_of_each_tail_degrees": [40, 40], "thickness_Å": 13.7, "gauche_bonds_within_the_cell's_tails": 0, "each_molecule's_bonds_to_the_face_Å": ["S–Pd 2.28, S–Pd 2.29", "S–Pd 2.31, S–Pd 2.31, S–Pd 2.74"], "packings_relaxed_with_the_potential": 80, "DFT's_other_packings_above_it_eV_per_molecule": [0.08, 0.09]}, {"molecules_per_nm²": 3.81, "area_per_molecule_Å²": 26.2, "molecules_in_the_cell": 1, "k_points": "9×9", "energy_of_the_equation_per_molecule_eV": {"rev-vdW-DF2": -2.62, "r²SCAN+rVV10": -2.82, "optB88-vdW": -2.95, "BEEF-vdW": -1.92}, "energy_per_area_in_rev-vdW-DF2_eV_per_nm²": -10.0, "change_of_work_function_eV": {"rev-vdW-DF2": -1.61, "r²SCAN+rVV10": -1.53, "optB88-vdW": -1.57, "BEEF-vdW": -1.42}, "work_function_of_the_clean_slab_eV": {"rev-vdW-DF2": 5.59, "r²SCAN+rVV10": 5.35, "optB88-vdW": 5.59, "BEEF-vdW": 5.48}, "tilt_of_each_tail_degrees": [48], "thickness_Å": 12.2, "gauche_bonds_within_the_cell's_tails": 0, "each_molecule's_bonds_to_the_face_Å": ["S–Pd 2.29, S–Pd 2.30, S–Pd 2.69"], "packings_relaxed_with_the_potential": 61, "DFT's_other_packings_above_it_eV_per_molecule": [0.04, 0.07]}], "between_the_densities": {"molecules_per_nm²_with_the_lowest_energy_per_molecule": {"rev-vdW-DF2": 3.81, "r²SCAN+rVV10": 3.81, "optB88-vdW": 3.81, "BEEF-vdW": 3.81}, "one_density_is_within_0.05_eV_of_the_lowest_in_every_method": true, "energy_of_each_added_molecule_eV": {"from 3.81 to 4.36 per nm²": {"rev-vdW-DF2": -2.0, "r²SCAN+rVV10": -2.0, "optB88-vdW": -2.4, "BEEF-vdW": -1.2}, "from 4.36 to 5.09 per nm²": {"rev-vdW-DF2": -1.1, "r²SCAN+rVV10": -1.0, "optB88-vdW": -1.4, "BEEF-vdW": 0.2}}, "note": "An added molecule's energy is a small difference between two layers, which magnifies their errors several times."}, "structure_of_one_layer": {"molecules_per_nm²": 5.09, "cell_Å": [[-4.126, 2.382, 0.0], [-0.0, -4.765, 0.0], [0.0, 0.0, 42.0]], "atoms_Å": ["Pd -1.38 -0.79 1.00 held", "Pd 0.00 -1.59 3.25 held", "Pd -2.77 0.00 5.52", "Pd -1.38 -0.72 7.72", "Pd -2.75 -3.18 1.00 held", "Pd -1.38 -3.97 3.25 held", "Pd -4.11 -2.38 5.52", "Pd -2.78 1.69 7.84", "Pd 0.00 -3.18 1.00 held", "Pd -2.75 -1.59 3.25 held", "Pd -1.38 -2.38 5.50", "Pd -4.10 -0.69 7.84", "S -1.37 -3.61 9.56", "C -1.38 -2.33 10.91", "C -2.61 -2.53 11.78", "C -2.56 -1.73 13.08", "C -3.80 -1.98 13.95", "C -3.76 -1.25 15.30", "C -4.98 -1.56 16.18", "C -4.92 -0.87 17.54", "C -6.12 -1.18 18.44", "C -6.05 -0.48 19.80", "C -7.24 -0.79 20.71", "C -7.15 -0.11 22.07", "C -8.30 -0.46 23.01", "H -1.34 -1.33 10.46", "H -0.45 -2.51 11.47", "H -2.71 -3.61 12.03", "H -3.51 -2.27 11.20", "H -1.65 -2.00 13.65", "H -2.47 -0.65 12.86", "H -4.71 -1.69 13.40", "H -3.89 -3.07 14.13", "H -2.84 -1.53 15.84", "H -3.70 -0.16 15.13", "H -5.05 -2.65 16.33", "H -5.90 -1.26 15.65", "H -4.85 0.23 17.39", "H -3.99 -1.16 18.06", "H -7.06 -0.88 17.92", "H -6.19 -2.27 18.58", "H -5.99 0.61 19.65", "H -5.12 -0.78 20.31", "H -7.31 -1.89 20.85", "H -8.18 -0.50 20.20", "H -7.12 0.99 21.92", "H -6.19 -0.37 22.55", "H -8.32 -1.54 23.22", "H -9.28 -0.20 22.55", "H -8.23 0.07 23.97"]}, "run_times": ["rev-vdW-DF2 relaxation of a molecule in VASP, with the learned potential PET-MAD-S choosing the steps, 2 runs (39 atoms): 254 to 431 s each on 32 vCPUs (AMD EPYC).", "single points of a molecule in VASP, in rev-vdW-DF2, optB88-vdW, BEEF-vdW (39 atoms): 370 s on 32 vCPUs (AMD EPYC).", "single points of a molecule in VASP, in r²SCAN+rVV10 (39 atoms): 375 s on 32 vCPUs (AMD EPYC).", "rev-vdW-DF2 relaxation of a molecule in VASP, with the learned potential PET-MAD-S choosing the steps (2 atoms): 160 s on 8 vCPUs (AMD EPYC).", "single points of a molecule in VASP, in rev-vdW-DF2, optB88-vdW, BEEF-vdW (2 atoms): 206 s on 8 vCPUs (AMD EPYC).", "single points of a molecule in VASP, in r²SCAN+rVV10 (2 atoms): 183 s on 8 vCPUs (AMD EPYC).", "search over packings with the learned potential PET-MAD-S and D3, 2 runs (50 to 54 atoms): 141 to 261 s each on 16 vCPUs (Intel Xeon).", "rev-vdW-DF2 relaxation in VASP, with the learned potential PET-MAD-S choosing the steps, 11 runs (12 to 50 atoms): 440 to 9,237 s each on 16 vCPUs (AMD EPYC, Intel Xeon).", "single points in VASP, in rev-vdW-DF2, optB88-vdW, BEEF-vdW, 5 runs (12 to 50 atoms): 1,532 to 3,586 s each on 16 vCPUs (AMD EPYC, Intel Xeon).", "single points in VASP, in r²SCAN+rVV10, 6 runs (12 to 104 atoms): 2,247 to 10,287 s each on 32 vCPUs (AMD EPYC, Intel Xeon).", "single points in VASP, in rev-vdW-DF2, with spin (50 atoms): 1,263 s on 16 vCPUs (Intel Xeon).", "search over packings with the learned potential PET-MAD-S and D3 (104 atoms): 440 s on 32 vCPUs (AMD EPYC).", "rev-vdW-DF2 relaxation in VASP, with the learned potential PET-MAD-S choosing the steps, 6 runs (54 to 104 atoms): 1,007 to 3,073 s each on 32 vCPUs (AMD EPYC, Intel Xeon).", "single points in VASP, in rev-vdW-DF2, optB88-vdW, BEEF-vdW, 3 runs (54 to 104 atoms): 1,832 to 3,393 s each on 32 vCPUs (AMD EPYC, Intel Xeon).", "single points in VASP, in rev-vdW-DF2, with spin, 2 runs (54 to 104 atoms): 1,006 to 2,468 s each on 32 vCPUs (AMD EPYC, Intel Xeon)."]}